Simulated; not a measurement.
{"title": "F dissolved in TaB₂, between its sites and at its vacancies", "series": ["F in conducting borides, oxides and phosphides, at vacancies", "F in conducting borides, oxides and phosphides, between the sites", "Light impurities in TaB₂, at B vacancies", "Light impurities in TaB₂, at Ta vacancies", "Light impurities in TaB₂, between the sites"], "method": "Plane-wave PAW DFT in VASP 6.6.1, in a neutral periodic cell of the ideal crystal, of fixed size, with no spin–orbit coupling. The supercells have no spin, though PBEsol tested the guest's main structures for a moment. The learned potentials PET-OMat-S 1.0 and PET-MAD-S 1.6 proposed structures and shaped the optimiser's steps, and give none of the values. r²SCAN relaxed them with quicker settings: a coarse 2×2×2 k-mesh, a smearing of 0.2 eV, a cutoff of 400 eV, and softer PAW datasets, some with fewer semicore shells. Those also gave the guest's force constants, by central differences with the host held still. Its final energies are single points at 500 eV, with the recommended or harder datasets, on a 5×5×5 mesh in the coarse mesh's density (Harris's energy), extrapolated from a smearing of 0.1 eV to none. For those each structure was given any symmetry that it had within 0.1 Å, and stretched to those datasets' lattice, which was relaxed at 800 eV. r²SCAN+rVV10, PBEsol and RPBE gave single points at those structures on the coarse mesh, stretched to each one's own lattice (for r²SCAN+rVV10 only to first order, by the pressure), and take r²SCAN's correction for the mesh and its force constants. Each relaxed its own gases and elements.", "search": "Each potential relaxed the guest from starts all over the crystal and within 2.8 Å of each vacancy, and shook the lowest forms. Forms with a neighbour of another element in the vacancy, and the guest at that neighbour's site, were also sought. r²SCAN screened the unlike low ones by single points, and relaxed the likeliest. A lower form can be missed, and the guest meets no other defect or guest. Twenty random cases were searched again, harder and from another seed but with the same potentials. They gave no lower interstitial, and one trap that was 0.04 eV lower. ", "definitions": "A solution energy is that of putting one guest atom in the crystal, in the lowest form found, and is positive where that costs energy. It's static unless it has the zero-point energies, of the guest and the gas alone. At a vacancy the guest may take the empty site or lie beside it, and the removed atom joins its own pure element (α-rhombohedral B; body-centred cubic Ta), so those energies are lower in a crystal that is poor in that element, and the sites are not for one equilibrium. A binding energy is that gained when an interstitial guest meets a vacancy that is already there. A solubility is the guests per host atom in equilibrium with 1 bar of each named gas, for an ideal gas and guests that don't meet. Above about −2 it only says how far the guest's activity must fall for the solution to be dilute, and any compound that the guest forms with the host would cap it. Values at a temperature count the guest's own harmonic vibrations and its equivalent places, but not the host's vibrations, expansion, melting or changes of phase, which can be worth a decade or two. A relaxation volume is the defect's swelling of the crystal at a fixed shape: the rise in the cell's pressure times its volume, over the bulk modulus for an even scaling of the perfect crystal. A free crystal's can differ much where the crystal is anisotropic or its atoms shift under pressure, and a small one even in sign. The strain energy is roughly what the even swelling would release, and hasn't been taken off.", "known_errors": "We found no sound measurement for this sort of guest and host, so these values are unchecked. In tests, a still finer mesh moved solution and binding energies by up to 0.07 eV (6%) in eight cases, harder datasets at 600 eV by up to 0.04 eV (1%) in six, and a self-consistent density moved five solution energies by up to 0.03 eV (1%). Seventeen metals' vacancies were within 3% of a second program's. The fine mesh's own correction can be 0.6 eV (20 to 60%), so the other methods, which borrow it, aren't wholly independent. The cell's size wasn't tested. Relaxation volumes come from the coarse mesh, and were up to 12% off for five interstitials, and probably about 20% for copper's vacancy, though one doubtful test gave 50%.", "doubts": ["Some of these results are doubtful; see the notes after them."], "host": {"name": "TaB₂", "structure": "AlB₂ type", "space_group": "P6/mmm (191)", "r²SCAN lattice constants, Å": [3.094, 3.093, 3.309], "r²SCAN bulk modulus, under a uniform stretch with no relaxation, GPa": 317, "supercell": "192 sites, about 12 Å or more from their images", "formation energy, eV per atom": {"r²SCAN": -0.67, "r²SCAN+rVV10": -0.68, "PBEsol": -0.71, "RPBE": -0.63}, "r²SCAN mean Bader charges, e": {"Ta": 1.48, "B": -0.74}}, "forms": {"as an interstitial": {"solution energy, eV": {"from F₂ gas": {"static": {"r²SCAN": 3.27, "r²SCAN+rVV10": 3.19, "PBEsol": 3.52, "RPBE": 3.69}, "with zero-point energies": {"r²SCAN": 3.32, "r²SCAN+rVV10": 3.24, "PBEsol": 3.57, "RPBE": 3.75}}, "from HF, leaving H₂": {"static": {"r²SCAN": 6.09, "r²SCAN+rVV10": 6.01, "PBEsol": 6.32, "RPBE": 6.39}, "with zero-point energies": {"r²SCAN": 6.06, "r²SCAN+rVV10": 5.98, "PBEsol": 6.29, "RPBE": 6.36}}}, "agreement": "r²SCAN, r²SCAN+rVV10, PBEsol and RPBE put the static solution energy from F₂ gas from 3.19 to 3.69 eV, a spread of 15% of r²SCAN's value.", "log₁₀ of the solubility in this form": {"under F₂": {"100 °C": {"r²SCAN": -49.1, "r²SCAN+rVV10": -48.1, "PBEsol": -52.5, "RPBE": -54.9}, "400 °C": {"r²SCAN": -29.3, "r²SCAN+rVV10": -28.7, "PBEsol": -31.1, "RPBE": -32.5}, "800 °C": {"r²SCAN": -20.0, "r²SCAN+rVV10": -19.6, "PBEsol": -21.2, "RPBE": -22.0}}, "under HF and H₂": {"100 °C": {"r²SCAN": -86.5, "r²SCAN+rVV10": -85.4, "PBEsol": -89.6, "RPBE": -90.7}, "400 °C": {"r²SCAN": -50.1, "r²SCAN+rVV10": -49.5, "PBEsol": -51.9, "RPBE": -52.4}, "800 °C": {"r²SCAN": -33.2, "r²SCAN+rVV10": -32.8, "PBEsol": -34.3, "RPBE": -34.6}}}, "r²SCAN's lowest form": {"form": "The guest lies 1.19 Å from the nearest site, which is one of B.", "guest's nearest atoms' distances, Å": {"B": [1.58]}, "guest's Bader charge, e": -0.9, "guest's Bader volume, Å³": 7.1, "quanta of the guest's vibrations, meV": [56, 56, 56], "relaxation volume, Å³": 13.2, "strain energy of the fixed cell, eV": 0.1, "atoms around the guest (x y z from it, Å)": "B 0.00 0.00 1.58; Ta -1.76 -1.02 -0.61; Ta 0.00 2.04 -0.61; Ta 1.76 -1.02 -0.61; B 0.00 0.00 -2.26; B 1.60 0.93 1.39; B 0.00 -1.85 1.39; B -1.60 0.93 1.39; B 1.54 0.89 -2.11; B 0.00 -1.78 -2.11; B -1.54 0.89 -2.11; B -1.54 -2.66 1.20; B -3.08 0.00 1.20; B 1.54 2.66 1.20; B 3.08 0.00 1.20; B 1.54 -2.66 1.20; B -1.54 2.66 1.20; Ta -1.57 -0.91 2.96; Ta 0.00 1.82 2.96; Ta 1.57 -0.91 2.96"}}, "at the B vacancy": {"lone vacancy's formation energy, eV": {"r²SCAN": -0.62, "r²SCAN+rVV10": -0.57, "PBEsol": -0.35, "RPBE": -0.53}, "solution energy, with the making of the vacancy, eV": {"from F₂ gas": {"static": {"r²SCAN": 0.82, "r²SCAN+rVV10": 0.78, "PBEsol": 1.28, "RPBE": 1.38}, "with zero-point energies": {"r²SCAN": 0.87, "r²SCAN+rVV10": 0.83, "PBEsol": 1.33, "RPBE": 1.43}}, "from HF, leaving H₂": {"static": {"r²SCAN": 3.65, "r²SCAN+rVV10": 3.6, "PBEsol": 4.08, "RPBE": 4.08}, "with zero-point energies": {"r²SCAN": 3.61, "r²SCAN+rVV10": 3.57, "PBEsol": 4.04, "RPBE": 4.05}}}, "binding energy, eV": {"static": {"r²SCAN": 1.82, "r²SCAN+rVV10": 1.83, "PBEsol": 1.89, "RPBE": 1.78}, "with zero-point energies": {"r²SCAN": 1.83, "r²SCAN+rVV10": 1.83, "PBEsol": 1.89, "RPBE": 1.78}}, "agreement": "r²SCAN, r²SCAN+rVV10, PBEsol and RPBE put the static binding energy from 1.78 to 1.89 eV, a spread of 6% of r²SCAN's value.", "log₁₀ of the vacancies per host atom that would trap half of the guests": {"100 °C": {"r²SCAN": -25.4, "r²SCAN+rVV10": -25.4, "PBEsol": -26.3, "RPBE": -24.8}, "400 °C": {"r²SCAN": -14.4, "r²SCAN+rVV10": -14.4, "PBEsol": -14.9, "RPBE": -14.1}, "800 °C": {"r²SCAN": -9.3, "r²SCAN+rVV10": -9.3, "PBEsol": -9.6, "RPBE": -9.1}}, "in r²SCAN": {"form": "The guest lies 0.94 Å from the nearest site, which is one of B. Site with no atom of its own within 0.7 Å: B (0.9 Å from the guest).", "guest's nearest atoms' distances, Å": {"B": [1.48]}, "guest's Bader charge, e": -0.94, "guest's Bader volume, Å³": 7.8, "quanta of the guest's vibrations, meV": [44, 55, 62], "relaxation volume, Å³": 7.9, "strain energy of the fixed cell, eV": 0.04, "atoms around the guest (x y z from it, Å)": "B 1.08 0.63 0.79; Ta -0.75 1.57 -1.23; Ta 0.99 -1.43 -1.23; B -0.65 -2.24 0.62; B -2.27 0.56 0.62; B 0.93 2.31 0.61; B 2.47 -0.35 0.61; B -0.64 -0.37 -2.67; Ta -2.23 -1.29 -1.07; Ta -0.63 1.47 2.35; Ta 0.96 -1.28 2.35; B 0.90 0.52 -2.67; Ta 2.48 1.43 -1.06; B 0.90 -3.03 0.59; B -2.17 2.29 0.59; B 2.44 -2.13 0.59; B -0.63 3.18 0.59; Ta -2.17 -1.25 2.20"}}, "at the Ta vacancy": {"lone vacancy's formation energy, eV": {"r²SCAN": 0.06, "r²SCAN+rVV10": 0.21, "PBEsol": 0.67, "RPBE": 0.1}, "solution energy, with the making of the vacancy, eV": {"from F₂ gas": {"static": {"r²SCAN": -0.29, "r²SCAN+rVV10": -0.3, "PBEsol": 0.33, "RPBE": 0.25}, "with zero-point energies": {"r²SCAN": -0.22, "r²SCAN+rVV10": -0.24, "PBEsol": 0.39, "RPBE": 0.31}}, "from HF, leaving H₂": {"static": {"r²SCAN": 2.54, "r²SCAN+rVV10": 2.52, "PBEsol": 3.13, "RPBE": 2.94}, "with zero-point energies": {"r²SCAN": 2.52, "r²SCAN+rVV10": 2.5, "PBEsol": 3.11, "RPBE": 2.93}}}, "binding energy, eV": {"static": {"r²SCAN": 3.61, "r²SCAN+rVV10": 3.7, "PBEsol": 3.86, "RPBE": 3.55}, "with zero-point energies": {"r²SCAN": 3.6, "r²SCAN+rVV10": 3.68, "PBEsol": 3.85, "RPBE": 3.54}}, "agreement": "r²SCAN, r²SCAN+rVV10, PBEsol and RPBE put the static binding energy from 3.55 to 3.86 eV, a spread of 9% of r²SCAN's value.", "log₁₀ of the vacancies per host atom that would trap half of the guests": {"100 °C": {"r²SCAN": -49.5, "r²SCAN+rVV10": -50.7, "PBEsol": -52.9, "RPBE": -48.7}, "400 °C": {"r²SCAN": -27.8, "r²SCAN+rVV10": -28.5, "PBEsol": -29.7, "RPBE": -27.4}, "800 °C": {"r²SCAN": -17.8, "r²SCAN+rVV10": -18.2, "PBEsol": -19.0, "RPBE": -17.5}}, "in r²SCAN": {"form": "The guest is on a site of Ta, 0.03 Å from its centre. Site with no atom of its own within 0.7 Å: B (2.4 Å from the guest). An atom of B (1.4 Å from the guest) lies off the sites, or shares one.", "guest's nearest atoms' distances, Å": {"B": [1.37]}, "guest's Bader charge, e": -0.94, "guest's Bader volume, Å³": 8.2, "quanta of the guest's vibrations, meV": [49, 53, 90], "relaxation volume, Å³": 0.0, "strain energy of the fixed cell, eV": 0.0, "atoms around the guest (x y z from it, Å)": "B -0.91 -0.52 0.88; B 1.55 0.89 1.63; B 0.02 -1.79 1.65; B -1.54 0.91 1.65; B 1.53 -0.89 -1.67; B -0.01 1.77 -1.67; B 1.53 0.89 -1.67; B 1.58 -0.90 1.64; B 0.01 1.81 1.64; B -0.01 -1.79 -1.68; B -1.55 0.89 -1.68; B -1.55 -0.90 -1.69; Ta -1.55 -2.65 0.03; Ta -3.07 -0.02 0.03; Ta 1.54 2.67 -0.03; Ta 3.08 0.00 -0.03; Ta 1.56 -2.69 -0.03; Ta -1.55 2.69 -0.03; Ta -0.01 0.00 3.27; Ta -0.01 0.00 -3.34"}}}, "notes_on_the_results": {"doubts": ["In r²SCAN, vacancies of all its elements, in the crystal's own proportions, cost only -1.06 eV each. So the real crystal is probably full of them, and the ideal one may describe it poorly."]}, "run_times": ["a perfect crystal, relaxed in r²SCAN in VASP, 4 runs (1 to 12 atoms): 60 to 417 s each on 32 vCPUs (AMD EPYC, Intel Xeon).", "a perfect crystal, relaxed in PBEsol in VASP, 3 runs (1 to 12 atoms): 65 to 209 s each on 32 vCPUs (AMD EPYC, Intel Xeon).", "a perfect crystal, relaxed in RPBE in VASP, 3 runs (1 to 12 atoms): 53 to 324 s each on 32 vCPUs (AMD EPYC).", "a perfect crystal, relaxed in r²SCAN+rVV10 in VASP, 3 runs (1 to 12 atoms): 73 to 400 s each on 32 vCPUs (AMD EPYC, Intel Xeon).", "a reference gas, relaxed in r²SCAN in VASP, with its vibrations, 3 runs (2 atoms): 197 to 355 s each on 16 vCPUs (AMD EPYC, Intel Xeon).", "a reference gas, relaxed in PBEsol in VASP, with its vibrations, 3 runs (2 atoms): 142 to 195 s each on 16 vCPUs (AMD EPYC, Intel Xeon).", "a reference gas, relaxed in RPBE in VASP, with its vibrations, 3 runs (2 atoms): 90 to 153 s each on 16 vCPUs (AMD EPYC).", "a reference gas, relaxed in r²SCAN+rVV10 in VASP, with its vibrations, 3 runs (2 atoms): 550 to 829 s each on 16 vCPUs (AMD EPYC).", "single points in r²SCAN and r²SCAN+rVV10 in VASP, with Bader charges by critic2, and r²SCAN's levels on the fine mesh, 8 runs (191 to 193 atoms): 3,043 to 10,188 s each on 32 vCPUs (AMD EPYC, Intel Xeon).", "a PBEsol single point in VASP, on the coarse mesh, 8 runs (191 to 193 atoms): 715 to 1,216 s each on 16 vCPUs (AMD EPYC, Intel Xeon).", "a RPBE single point in VASP, on the coarse mesh, 8 runs (191 to 193 atoms): 998 to 1,856 s each on 16 vCPUs (AMD EPYC, Intel Xeon).", "a search for forms and paths with the learned potential PET-OMat-S 1.0, which only proposes structures (193 atoms): 1,053 s on 8 vCPUs (AMD EPYC).", "a search for forms and paths with the learned potential PET-MAD-S 1.6, which only proposes structures (193 atoms): 2,024 s on 8 vCPUs (AMD EPYC).", "the choice of the next runs, with any further paths from the learned potential PET-OMat-S 1.0, 4 runs: 2 to 3 s each on 4 vCPUs (AMD EPYC, Intel Xeon).", "a r²SCAN single point in VASP, to screen a proposed structure, 15 runs (192 to 193 atoms): 883 to 2,718 s each on 16 vCPUs (AMD EPYC, Intel Xeon).", "a r²SCAN relaxation in VASP, with the guest's force constants, 5 runs (192 to 193 atoms): 3,065 to 7,528 s each on 32 vCPUs (AMD EPYC, Intel Xeon).", "a r²SCAN search for a saddle in VASP, with the guest's force constants and a descent to its ends, 2 runs (193 atoms): 8,047 to 8,170 s each on 32 vCPUs (AMD EPYC).", "PBEsol single points in VASP, with and without spin, 4 runs (192 to 193 atoms): 1,707 to 2,839 s each on 16 vCPUs (AMD EPYC, Intel Xeon).", "a search for single sites' forms with the learned potential PET-MAD-S 1.6, which only proposes structures, 2 runs (191 atoms): 774 to 860 s each on 4 vCPUs (AMD EPYC).", "a search for single sites' forms with the learned potential PET-OMat-S 1.0, which only proposes structures, 2 runs (191 atoms): 615 to 716 s each on 4 vCPUs (AMD EPYC).", "a r²SCAN relaxation in VASP, 2 runs (191 atoms): 984 to 1,693 s each on 32 vCPUs (AMD EPYC, Intel Xeon).", "a search for the guest's forms at a vacancy with the learned potential PET-OMat-S 1.0, which only proposes structures, 4 runs (192 atoms): 247 to 388 s each on 8 vCPUs (AMD EPYC).", "a search for the guest's forms at a vacancy with the learned potential PET-MAD-S 1.6, which only proposes structures, 2 runs (192 atoms): 360 to 435 s each on 8 vCPUs (AMD EPYC)."]}